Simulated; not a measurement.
{"property": "nucleation of a metal on a surface: a small cluster, flat against heaped", "metal": "Ti", "atoms": 2, "substrate": "bare α-Al₂O₃(0001)", "series": ["Ti clusters on bare α-Al₂O₃(0001), by the number of atoms", "Clusters of 2 atoms on bare α-Al₂O₃(0001), by the metal", "Clusters of 2 Ti atoms, by the substrate"], "slab": "The slab was cut from the bulk crystal, with 4 Al–O₃–Al layers, of which the lowest is held. Its back is bare and relaxed. Its cell has 140 atoms.", "method": "Plane-wave PAW DFT, with a dipole correction, a 2×2 k-mesh and 0.03 eV of Gaussian smearing, from which the energies are extrapolated to none. r²SCAN+rVV10 (cutoff 570 eV) chose the structures. PBEsol (510 eV) and rev-vdW-DF2 (510 eV) relaxed those again wherever they give a value, with no wider search. All are on r²SCAN+rVV10's lattice. HSE06+D3(BJ) (510 eV) gives single points on r²SCAN+rVV10's structures. In the DFT code each final energy had a search for lower electronic states with collinear spins, which doesn't try every magnetic order. There is no spin–orbit, zero-point or thermal term, and no vibrations were calculated. The free atom is in each method's lowest state, which needn't be the real atom's.", "search": "The learned potentials PET-MAD-S v1.6.0 and PET-OMat-S v1.0.0 (with D3) and a third one relaxed 350 random, grown and altered starts, and any that split or came within 4.3 Å of its periodic image was dropped. r²SCAN+rVV10 at 450 eV on a 1×1 k-mesh shifted off Γ began to relax 11 of their low structures, and went on with 4, of which 2 had the full settings. A potential also chose some of the relaxations' steps, but every structure here ends on DFT's own forces (at most 0.06 eV/Å, or 0.08 in the other relaxed methods).", "definitions": "A cluster is heaped if an atom sits on top of others, or stands over 1.2 Å above one and clearly further from the slab, so an upright one counts. Any other is called flat, and can be tilted, puckered or even three-dimensional. Either may be a saddle. One under which a bond of the slab has parted counts apart, as reacted. Reactions, alloying and defects weren't searched for. But for their difference, the energies are of the lower of flat and heaped, and a positive binding is a gain.", "known_errors": "This method missed our own marks against measurements. In r²SCAN+rVV10, dimers' binding on metals had a median error of 47% (0.09 eV; always guessing the measured median gives 34%), too strong in 6 of 14, with the right sign in 10 of 11 changes over 0.1 eV. Lone atoms' binding, nearly all on metals, had a median error of 26% (0.53 eV; always guessing the measured median gives 15%), too strong in 21 of 26, with the right sign in 48 of 62 changes over 0.1 eV. Whether the flat cluster of six is the lower gave the observed wetting in 50 of 59 pairs, and wrongly said 'wets' in 9 and 'does not wet' in 0, while guessing that metals alone are wetted gets 50. No nitride, silica or passivated face was among these. A search of twice the effort from another seed, on 25 random pairs of this sort, ended over 0.1 eV lower for 8 of 129 structures and as much higher for 1 (by at most 1.2 eV, or 11% of that one's binding against free atoms). It found 6 forms that the first hadn't, and missed 3. With a denser mesh (and a metal one layer thicker) or a wider sheet, the binding per atom of 12 clusters of four against free atoms moved by at most 0.09 eV (2%). Heaped less flat moved by at most 0.11 eV (10% of its mean size), but for one case whose new search missed the lowest heap, by 2.0 eV.", "energies_eV": {"heaped less flat, for the whole cluster (positive if flat is lower)": {"r²SCAN+rVV10": 2.06, "PBEsol": 1.69, "HSE06+D3(BJ)": 2.07}, "binding per atom, against lone adatoms": {"r²SCAN+rVV10": 0.34, "PBEsol": 0.65, "rev-vdW-DF2": 0.47, "HSE06+D3(BJ)": 0.24}, "binding of the last atom, against a lone adatom": {"r²SCAN+rVV10": 0.68, "PBEsol": 1.31, "rev-vdW-DF2": 0.93, "HSE06+D3(BJ)": 0.48}, "energy per atom over the bulk metal": {"r²SCAN+rVV10": 1.16, "PBEsol": 1.55, "rev-vdW-DF2": 1.43}, "binding per atom, against free atoms": {"r²SCAN+rVV10": 3.71, "PBEsol": 4.27, "rev-vdW-DF2": 3.95, "HSE06+D3(BJ)": 3.61}}, "agreement_on_the_sign": {"heaped less flat, for the whole cluster (positive if flat is lower)": "all 3 methods agree", "binding per atom, against lone adatoms": "all 4 methods agree"}, "changes_of_form": ["In rev-vdW-DF2 the heaped cluster became flat."], "structures_in_r²SCAN+rVV10": {"surface_cell_ang": [[12.58, 0.0], [-6.29, 10.89]], "flat": {"shape": "a line", "raised_atoms": 0, "distances_between_neighbours_ang": [2.63], "each_atom's_nearest_in_the_slab_ang": ["O 2.17, O 2.19, O 2.22", "O 2.12, O 2.12, O 2.13"], "heights_over_the_clean_slab's_highest_atom_but_H_ang": [1.44, 1.36], "largest_move_of_a_slab_atom_but_H_ang": 0.58, "bader_charge_e": 2.03, "atoms'_Hirshfeld_moments_muB": [1.7, 1.7], "moment_of_the_cell_muB": 4.0, "highest_filled_and_lowest_empty_level_on_the_mesh_from_the_vacuum_eV": [-4.06, -3.07], "binding_within_the_cluster_lifted_off_and_frozen_eV": 1.38, "binding_of_that_frozen_cluster_to_the_slab_eV": 6.04, "distance_to_its_periodic_image_ang": 10.0, "atoms_from_its_middle_ang": ["Ti -1.29 -0.24 0.04", "Ti 1.29 0.24 -0.04"], "nearest_slab_atoms_ang": ["O 1.09 1.65 -1.60", "O 2.69 -0.28 -1.55", "O 0.15 -0.70 -1.58", "O -1.69 1.18 -1.56", "O -2.43 -1.31 -1.50", "Al -1.33 -0.28 -2.59", "Al -0.45 2.26 -0.85", "Al 0.45 -2.37 -0.84", "Al 1.35 0.25 -2.90", "Al 4.03 0.76 -0.99"]}, "heaped": {"shape": "a line", "raised_atoms": 1, "distances_between_neighbours_ang": [2.07], "each_atom's_nearest_in_the_slab_ang": ["Al 2.82", "O 2.10, O 2.23, O 2.24"], "heights_over_the_clean_slab's_highest_atom_but_H_ang": [3.07, 1.44], "largest_move_of_a_slab_atom_but_H_ang": 0.59, "bader_charge_e": 0.78, "atoms'_Hirshfeld_moments_muB": [1.4, 0.5], "moment_of_the_cell_muB": 2.0, "highest_filled_and_lowest_empty_level_on_the_mesh_from_the_vacuum_eV": [-3.34, -2.31], "binding_within_the_cluster_lifted_off_and_frozen_eV": 1.42, "binding_of_that_frozen_cluster_to_the_slab_eV": 3.94, "distance_to_its_periodic_image_ang": 11.5, "atoms_from_its_middle_ang": ["Ti -0.50 0.39 0.82", "Ti 0.50 -0.39 -0.82"], "nearest_slab_atoms_ang": ["O 0.24 0.84 -2.49", "O 1.91 -1.13 -2.38", "O -0.61 -1.53 -2.40", "Al -1.30 1.45 -1.67", "Al 0.49 -0.59 -3.68"]}}, "states_in_HSE06+D3(BJ)": {"flat": {"moment_of_the_cell_muB": 4.0, "highest_filled_and_lowest_empty_level_on_the_mesh_from_the_vacuum_eV": [-4.49, -2.61]}, "heaped": {"moment_of_the_cell_muB": 2.0, "highest_filled_and_lowest_empty_level_on_the_mesh_from_the_vacuum_eV": [-3.62, -1.92]}, "clean slab": {"band_edges_from_the_vacuum_on_a_3x3_mesh_through_Gamma_eV": [-7.36, -1.19]}, "D3's_part_of_heaped_less_flat_which_can_jump_with_coordination_eV": 0.18}, "lone_adatom": {"binding_against_the_free_atom_eV": {"r²SCAN+rVV10": 3.37, "PBEsol": 3.62, "rev-vdW-DF2": 3.48, "HSE06+D3(BJ)": 3.37}, "in_r²SCAN+rVV10": {"each_atom's_nearest_in_the_slab_ang": ["O 2.09, O 2.10, O 2.13"], "heights_over_the_clean_slab's_highest_atom_but_H_ang": [1.34], "largest_move_of_a_slab_atom_but_H_ang": 0.63, "bader_charge_e": 1.13, "atoms'_Hirshfeld_moments_muB": [1.8], "moment_of_the_cell_muB": 2.0, "highest_filled_and_lowest_empty_level_on_the_mesh_from_the_vacuum_eV": [-3.88, -2.63]}}, "free_atom's_unpaired_electrons": {"r²SCAN+rVV10": 4.0, "PBEsol": 4.0, "rev-vdW-DF2": 3.5, "HSE06+D3(BJ)": 2.0}, "bulk_metal_cohesive_energy_eV": {"r²SCAN+rVV10": 4.88, "PBEsol": 5.82, "rev-vdW-DF2": 5.38}, "clean_slab_in_r²SCAN+rVV10": {"band_edges_from_the_vacuum_on_a_3x3_mesh_through_Gamma_eV": [-6.64, -1.28]}, "run_times": ["relaxations with a learned potential, and not DFT, 6 runs (141 to 142 atoms): 1 to 18 s each on one shared H100.", "search for a cluster's structures on the learned potential PET-MAD-S v1.6.0, 2 runs (141 to 142 atoms): 518 to 1,211 s each on 8 vCPUs (AMD EPYC).", "search for a cluster's structures on the learned potential PET-OMat-S v1.0.0, 2 runs (141 to 142 atoms): 457 to 1,261 s each on 8 vCPUs (AMD EPYC).", "r²SCAN+rVV10 points of a first look at a cluster, in the DFT code, 5 runs (141 to 142 atoms): 122 to 318 s each on 8 vCPUs (AMD EPYC).", "r²SCAN+rVV10 points of a first look at a cluster (first steps chosen on PET-MAD-S v1.6.0, corrected to them), in the DFT code, 8 runs (141 to 142 atoms): 204 to 422 s each on 8 vCPUs (AMD EPYC).", "r²SCAN+rVV10 points of a first look at a cluster (first steps chosen on PET-OMat-S v1.0.0, corrected to them), in the DFT code, 6 runs (141 to 142 atoms): 176 to 402 s each on 8 vCPUs (AMD EPYC, Intel Xeon).", "r²SCAN+rVV10 points that relax a cluster (first steps chosen on PET-OMat-S v1.0.0, corrected to them), in the DFT code, 3 runs (141 to 142 atoms): 194 to 495 s each on 8 vCPUs (AMD EPYC).", "r²SCAN+rVV10 points that relax a cluster, in the DFT code, 2 runs (141 to 142 atoms): 180 to 280 s each on 8 vCPUs (AMD EPYC).", "r²SCAN+rVV10 points that relax a cluster (first steps chosen on PET-MAD-S v1.6.0, corrected to them), in the DFT code, 2 runs (142 atoms): 207 to 880 s each on 8 vCPUs (AMD EPYC).", "r²SCAN+rVV10 points that relax a cluster, with the search for lower states, in the DFT code, 2 runs (141 to 142 atoms): 771 to 1,237 s each on 16 vCPUs (AMD EPYC).", "r²SCAN+rVV10 points that relax a cluster, with the search for lower states (first steps chosen on PET-MAD-S v1.6.0, corrected to them), in the DFT code (142 atoms): 1,234 s on 16 vCPUs (AMD EPYC).", "PBEsol points that relax a cluster, with the search for lower states, in the DFT code, 2 runs (141 to 142 atoms): 401 to 1,892 s each on 16 vCPUs (AMD EPYC).", "rev-vdW-DF2 points that relax a cluster, with the search for lower states, in the DFT code, 2 runs (141 to 142 atoms): 422 to 860 s each on 16 vCPUs (AMD EPYC).", "HSE06+D3(BJ) single point of a cluster on its slab, with the search for lower states, in the DFT code (142 atoms): 101 s on one H100.", "r²SCAN+rVV10 single points of a cluster lifted off its slab, with the search for lower states, in the DFT code, 2 runs (2 atoms): 166 to 389 s each on 8 vCPUs (AMD EPYC).", "PBEsol points that relax a cluster, with the search for lower states (first steps chosen on PET-MAD-S v1.6.0, corrected to them), in the DFT code (142 atoms): 527 s on 16 vCPUs (AMD EPYC).", "rev-vdW-DF2 points that relax a cluster, with the search for lower states (first steps chosen on PET-MAD-S v1.6.0, corrected to them), in the DFT code (142 atoms): 693 s on 16 vCPUs (AMD EPYC).", "HSE06+D3(BJ) single point of a cluster on its slab, with the search for lower states, in the DFT code, 2 runs (141 to 142 atoms): 64 to 133 s each on one H200.", "r²SCAN+rVV10 relaxation of a clean slab (140 atoms): 141 s on 16 vCPUs (AMD EPYC).", "test of whether clusters break a slab's bonds, on the learned potential PET-MAD-S v1.6.0 (144 atoms): 232 s on 4 vCPUs (AMD EPYC).", "test of whether clusters break a slab's bonds, on the learned potential PET-OMat-S v1.0.0 (144 atoms): 193 s on 4 vCPUs (AMD EPYC).", "drawing of a cluster's random starts, 14 runs (141 to 146 atoms): 1 to 2 s each on 4 vCPUs (AMD EPYC).", "PBEsol relaxation of a clean slab, 2 runs (140 atoms): 16 to 102 s each on 16 vCPUs (AMD EPYC).", "rev-vdW-DF2 relaxation of a clean slab, 2 runs (140 atoms): 31 to 101 s each on 16 vCPUs (AMD EPYC).", "r²SCAN+rVV10 single point of a clean slab, with the search for lower states, in the DFT code (140 atoms): 116 s on 16 vCPUs (AMD EPYC).", "r²SCAN+rVV10 states of a free atom in the DFT code (1 atoms): 54 s on 8 vCPUs (AMD EPYC).", "r²SCAN+rVV10 relaxation of a bulk metal in the DFT code (2 atoms): 18 s on 8 vCPUs (AMD EPYC).", "r²SCAN+rVV10 single point of a clean slab, for its band edges, in the DFT code (140 atoms): 9 s on one H200.", "PBEsol single point of a clean slab, with the search for lower states, in the DFT code (140 atoms): 68 s on 16 vCPUs (AMD EPYC).", "PBEsol states of a free atom in the DFT code (1 atoms): 69 s on 8 vCPUs (AMD EPYC).", "PBEsol relaxation of a bulk metal in the DFT code (2 atoms): 9 s on 8 vCPUs (AMD EPYC).", "rev-vdW-DF2 single point of a clean slab, with the search for lower states, in the DFT code (140 atoms): 81 s on 16 vCPUs (AMD EPYC).", "rev-vdW-DF2 states of a free atom in the DFT code (1 atoms): 124 s on 8 vCPUs (AMD EPYC).", "rev-vdW-DF2 relaxation of a bulk metal in the DFT code (2 atoms): 12 s on 8 vCPUs (AMD EPYC).", "HSE06+D3(BJ) single point of a clean slab, with the search for lower states, in the DFT code (140 atoms): 42 s on one H200.", "HSE06+D3(BJ) states of a free atom in the DFT code (1 atoms): 41 s on 8 vCPUs (AMD EPYC).", "HSE06+D3(BJ) single point of a clean slab, for its band edges, in the DFT code (140 atoms): 13 s on one H200."]}